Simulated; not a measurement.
{"material": "Aem2 Bi₂TeO₅(100) on Pm-3m TlCl(100)", "family": "junctions of semiconductors and insulators", "design": {"substrate": "TlCl", "film": "Bi2TeO5", "fit": 1}, "method": "One abrupt interface between two stoichiometric slabs in vacuum, at 0 K, with the film strained to the substrate. Indices are on the axes of each space group's standard setting. Each crystal was relaxed beforehand in r²SCAN+rVV10 in VASP. The learned potential PET-MAD ranked its faces and endings, and with D3 chose the arrangement, and but for magnetic metals and some other magnets set the film's thinning and inner displacements and each slab's far face, which DFT holds as they are. r²SCAN+rVV10 in our DFT code (PAW, 480 eV, dipole correction) relaxed up to 6 Å on each side of the interface, and the same atoms of each slab alone, for up to three pairs of endings. The values are those of the pair with the highest work of separation less the cost of its two cuts, which is the potential's less what the bare slabs gain in DFT. Band edges are those of the unstrained bulk crystals in HSE06, plus any spin–orbit shift, lined up by the atoms' potentials in each slab's middle, and followed to the interface along any field there. The spin–orbit shifts of TlCl and Bi₂TeO₅ are HSE06's own, on that build. They're how far the whole zone's edges move, against the mean potential, when the coupling is turned on.", "check_against_measurements": {"summary": "The valence offsets were compared with published measurements on 103 pairs, whatever face was measured, and the conduction offsets on 40, many of them derived from measured gaps. They were 0.91 and 0.93 eV off (root mean square). Half of the valence offsets were within 0.38 eV, but 19 missed by over 1 eV, and the worst by 3.9 eV. Sorted afterwards, those with a face that is said to be made neutral by a partly filled plane, or with a warning of a field, did no better than predicting no change, and those with a gap of over 6 eV were about 1.2 eV off. The work and the dipole are unchecked. About a fifth of the library was added after this comparison: most of its magnets, ordered alloys and semimetals, every crystal of over 24 atoms, and those with Pr, Nd or a noble gas.", "properties": {"valence offset": {"bar": "missed, with a mean error in a change of 0.92 eV, against a bar of 0.35 and 1.76 for predicting no change", "least_change_taken_as_resolved": "0.95 eV"}, "conduction offset": {"bar": "missed, with a mean error in a change of 0.70 eV, against a bar of 0.35 and 1.42 for predicting no change", "least_change_taken_as_resolved": "0.95 eV"}}}, "known_limit": "Our DFT code often warns that a k-mesh, which is shifted off Γ, lacks the crystal's symmetry. For 107 bulk crystals with that warning, the HSE06 gaps were within 0.1 eV of VASP's. Its effect on the slabs is untested.", "warnings": ["Only those faces of Bi₂TeO₅ that have small cells were tried, so it may have one of lower energy.", "Nothing tests how far the two crystals would react in time, or whether this interface could be grown. Other faces, endings or oxygen contents can give very different values."], "caution": "Some of these results are doubtful; see the notes after them.", "substrate": {"formula": "TlCl", "space_group": "Pm-3m", "lattice_lengths_A": [3.796, 3.796, 3.796], "face": "(100)", "cells_in_the_ending": 2, "outer_planes_before_relaxing": "Tl, Cl₂ at 1.9 Å", "on_the_relaxed_bare_face": "each element's outermost atom lies at a depth of 0.0 Å for Tl and 1.5 Å for Cl", "hse06_gap_eV": 2.22, "r2scan_rvv10_gap_without_spin_orbit_coupling_eV": 2.37, "spin_orbit_coupling_included": true, "bare_ionisation_energy_eV": 5.14, "bare_electron_affinity_eV": 2.92}, "film": {"formula": "Bi2TeO5", "space_group": "Aem2", "lattice_lengths_A": [11.521, 16.439, 5.494], "face": "(100)", "cells_in_the_ending": 1, "outer_planes_before_relaxing": "O₂, BiTe₂ at 0.7 Å, O₂ at 1.6 Å, O₂ at 2.3 Å", "on_the_relaxed_bare_face": "each element's outermost atom lies at a depth of 0.0 Å for O, 0.6 Å for Bi and 0.7 Å for Te", "note": "The lattice lengths are the unstrained crystal's, and the bare levels the strained film's.", "hse06_gap_eV": 3.05, "r2scan_rvv10_gap_without_spin_orbit_coupling_eV": 2.47, "spin_orbit_coupling_included": true, "bare_ionisation_energy_eV": 6.24, "bare_electron_affinity_eV": 3.19}, "fit": "2 cells of Bi₂TeO₅(100) on 6 of TlCl(100), with [001] along [011], in 86.5 Å² and 188 atoms; the film is strained by −2.0% and −2.3% in the plane and +2.1% along its normal", "values": {"valence_offset_eV": -0.93, "conduction_offset_eV": -0.1, "work_of_separation_J_per_m2": 0.26, "shortest_distance_across_A": 2.89, "interface_dipole_eV": 0.17, "alignment": "between types I and II, as the two conduction edges are nearly level"}, "standard_errors": {}, "definitions": {"valence_offset_eV": "The film's valence edge less the substrate's.", "conduction_offset_eV": "The film's conduction edge less the substrate's.", "work_of_separation_J_per_m2": "The energy to part the interface into two relaxed slabs, with the film still strained.", "shortest_distance_across_A": "The shortest distance between an atom of the substrate and one of the film.", "interface_dipole_eV": "How far joining raises the film's levels against the substrate's, from where a common vacuum level puts them."}, "search": ["the learned potential PET-MAD, with D3's dispersion, relaxed 32 placings, and has a work of separation of 0.27 J/m² for this one", "TlCl(100) is made neutral by a partly filled outer plane, and ends, before relaxing and in 2 cells of its face, in Tl, Cl₂ at 1.9 Å", "Bi₂TeO₅ ends, before relaxing and in one cell of its face, in O₂, BiTe₂ at 0.7 Å, O₂ at 1.6 Å, O₂ at 2.3 Å"], "other_endings": [], "bonding": "shortest distance across 2.89 Å (O–Tl, the film's atom first); contacts within 1.17 times their covalent radii and 0.7 Å of both atoms' shortest: none", "structure": {"cell_A": [[3.796, 3.796, 0.0], [-11.389, 11.389, 0.0], [0.0, 0.0, 56.0]], "symbols": "Tl Cl Cl Tl Tl Cl Cl Tl Tl Cl Cl Tl Tl Cl Cl Tl Tl Cl Cl Tl Tl Cl Cl Tl Tl Cl Cl Tl Tl Cl Cl Tl Tl Cl Cl Tl Tl Cl Cl Tl Tl Cl Cl Tl Tl Cl Cl Tl Tl Cl Cl Tl Tl Cl Cl Tl Tl Cl Cl Tl O O Bi Te Te O O O O O Bi Bi Bi O O O O O O Bi Bi Bi O O O O O Te Te Bi O O O O Bi Te Te O O O O O Bi Bi Bi O O O O O O Bi Bi Bi O O O O O Te Te Bi O O O O Bi Te Te O O O O O Bi Bi Bi O O O O O O Bi Bi Bi O O O O O Te Te Bi O O O O Bi Te Te O O O O O Bi Bi Bi O O O O O O Bi Bi Bi O O O O O Te Te Bi O O", "substrate_atoms": 60, "positions_from_the_learned_potential_A": [[-11.39, 11.39, 6.79], [-1.9, 5.69, 8.28], [-1.89, 1.91, 8.28], [3.79, 3.8, 10.5], [0.0, 3.8, 9.97], [-1.9, 5.69, 12.18], [1.9, 5.69, 12.18], [0.0, 0.0, 14.08], [-0.0, 3.8, 14.08], [-1.9, 5.69, 15.97], [1.9, 5.69, 15.97], [0.0, 0.0, 17.87], [-0.0, 3.8, 17.87], [-1.91, 5.69, 19.79], [1.89, 5.68, 19.75], [-11.34, 11.37, 21.97], [0.05, 3.75, 21.47], [-1.93, 5.67, 23.8], [1.88, 5.59, 23.63], [0.04, 3.78, 25.08], [-3.79, 3.79, 6.79], [-5.7, 9.49, 8.28], [-5.69, 5.7, 8.28], [-0.0, 7.59, 10.5], [-3.8, 7.6, 9.97], [-5.69, 9.49, 12.18], [-1.9, 9.49, 12.18], [-3.8, 3.8, 14.08], [-3.8, 7.59, 14.08], [-5.69, 9.49, 15.97], [-1.9, 9.49, 15.97], [-3.8, 3.8, 17.87], [-3.8, 7.59, 17.87], [-5.69, 9.49, 19.73], [-1.92, 9.48, 19.75], [-0.01, 7.58, 22.04], [-3.85, 7.64, 21.47], [-5.7, 9.54, 23.56], [-2.01, 9.47, 23.63], [-3.82, 7.63, 25.08], [-7.59, 7.59, 6.79], [-9.49, 13.28, 8.28], [-9.48, 9.5, 8.28], [-3.8, 11.39, 10.5], [-7.59, 11.39, 9.97], [-9.49, 13.29, 12.18], [-5.69, 13.29, 12.18], [-7.59, 7.59, 14.08], [-7.59, 11.39, 14.08], [-9.49, 13.29, 15.97], [-5.69, 13.29, 15.97], [-7.59, 7.59, 17.87], [-7.59, 11.39, 17.87], [1.9, 1.91, 19.73], [-9.47, 9.51, 19.74], [-7.61, 7.63, 21.97], [-7.59, 11.39, 21.5], [-9.44, 13.29, 23.56], [-9.39, 9.59, 23.64], [-7.56, 11.42, 25.13], [-5.34, 11.21, 49.21], [-7.8, 13.64, 49.2], [-7.5, 11.48, 48.6], [-7.44, 7.6, 48.45], [0.0, 0.15, 48.44], [-7.6, 9.26, 47.6], [-9.7, 11.37, 47.63], [-3.85, 10.33, 46.93], [2.78, 3.73, 46.88], [-7.03, 11.95, 46.66], [-9.48, 9.5, 45.59], [-5.67, 9.56, 45.39], [-9.4, 13.3, 45.4], [-5.4, 11.53, 44.41], [-7.44, 13.57, 44.39], [-0.12, 1.77, 44.11], [1.76, 3.66, 44.13], [-9.34, 11.68, 43.84], [-7.3, 9.63, 43.82], [-11.29, 11.41, 42.83], [-7.57, 7.66, 42.84], [-7.59, 11.39, 42.64], [-8.97, 10.05, 41.63], [0.83, 1.83, 41.28], [-5.76, 8.38, 41.24], [-7.84, 13.22, 40.63], [-5.78, 11.18, 40.65], [1.9, 2.1, 39.78], [-5.52, 9.53, 39.79], [-9.48, 9.54, 39.68], [-9.62, 11.76, 39.01], [-7.22, 9.39, 39.0], [-5.32, 11.29, 37.49], [-7.72, 13.65, 37.47], [-7.58, 11.43, 36.81], [-7.42, 7.62, 36.69], [0.01, 0.2, 36.7], [-7.69, 9.27, 35.83], [-9.74, 11.31, 35.85], [-3.87, 10.27, 35.25], [2.73, 3.72, 35.2], [-7.07, 11.95, 34.86], [-5.69, 13.28, 33.84], [-5.67, 9.55, 33.63], [-9.39, 13.3, 33.65], [-5.4, 11.53, 32.65], [-7.44, 13.57, 32.63], [-0.12, 1.77, 32.35], [1.76, 3.66, 32.37], [-9.34, 11.68, 32.06], [-7.29, 9.64, 32.06], [-11.31, 11.41, 31.08], [-7.58, 7.66, 31.09], [-7.59, 11.39, 30.88], [-8.94, 10.05, 29.82], [0.84, 1.82, 29.53], [-5.77, 8.42, 29.52], [-7.82, 13.28, 28.85], [-5.71, 11.16, 28.86], [1.9, 2.05, 28.01], [-5.55, 9.5, 28.01], [-9.43, 9.56, 27.89], [-9.65, 11.73, 27.26], [-7.25, 9.33, 27.25], [-1.54, 3.62, 49.21], [-4.01, 6.04, 49.2], [-3.7, 3.89, 48.6], [0.15, 3.8, 48.45], [-3.79, 7.74, 48.44], [-0.01, 5.47, 47.6], [-2.11, 7.57, 47.63], [-0.06, 2.73, 46.93], [-4.81, 7.53, 46.88], [-3.24, 4.36, 46.66], [-1.89, 5.7, 45.59], [-1.88, 1.96, 45.39], [-5.61, 5.71, 45.4], [-1.6, 3.94, 44.41], [-3.65, 5.98, 44.39], [-3.92, 9.37, 44.11], [-5.83, 7.46, 44.13], [-1.75, 7.88, 43.84], [0.3, 5.83, 43.82], [-3.7, 7.61, 42.83], [0.02, 3.86, 42.84], [0.0, 7.59, 42.64], [-1.38, 6.26, 41.63], [-2.97, 9.42, 41.28], [1.83, 4.58, 41.24], [-4.05, 5.62, 40.63], [-1.99, 3.58, 40.65], [-5.69, 5.9, 39.78], [-1.73, 1.93, 39.79], [-1.89, 5.74, 39.68], [-2.03, 7.96, 39.01], [0.37, 5.6, 39.0], [-1.52, 3.7, 37.49], [-3.93, 6.06, 37.47], [-3.78, 3.84, 36.81], [0.18, 3.83, 36.69], [-3.79, 7.79, 36.7], [-0.09, 5.48, 35.83], [-2.14, 7.52, 35.85], [-0.07, 2.67, 35.25], [-4.86, 7.52, 35.2], [-3.27, 4.36, 34.86], [-1.9, 5.69, 33.84], [-1.88, 1.96, 33.63], [-5.6, 5.71, 33.65], [-1.6, 3.94, 32.65], [-3.65, 5.98, 32.63], [-3.92, 9.37, 32.35], [-5.83, 7.46, 32.37], [-1.74, 7.89, 32.06], [0.3, 5.85, 32.06], [-3.71, 7.61, 31.08], [0.02, 3.87, 31.08], [-3.79, 3.81, 30.87], [-1.34, 6.26, 29.81], [-2.93, 9.42, 29.56], [1.83, 4.64, 29.54], [-4.01, 5.73, 28.84], [-1.87, 3.58, 28.86], [-5.69, 5.88, 28.03], [-1.72, 1.91, 28.03], [-1.81, 5.78, 27.87], [-2.05, 7.96, 27.28], [0.37, 5.56, 27.27]], "relaxed_positions_A": [[-11.39, 11.39, 6.79], [-1.9, 5.69, 8.28], [-1.89, 1.91, 8.28], [3.79, 3.8, 10.5], [0.0, 3.8, 9.97], [-1.9, 5.69, 12.18], [1.9, 5.69, 12.18], [0.0, 0.0, 14.08], [0.0, 3.8, 14.08], [-1.9, 5.69, 15.97], [1.9, 5.69, 15.97], [0.0, 0.0, 17.87], [0.0, 3.8, 17.87], [-1.91, 5.68, 19.81], [1.88, 5.68, 19.79], [-11.36, 11.39, 21.99], [0.01, 3.77, 21.45], [-1.94, 5.65, 23.74], [1.82, 5.6, 23.65], [-0.01, 3.77, 25.03], [-3.79, 3.79, 6.79], [-5.7, 9.49, 8.28], [-5.69, 5.7, 8.28], [-0.0, 7.59, 10.5], [-3.8, 7.6, 9.97], [-5.69, 9.49, 12.18], [-1.9, 9.49, 12.18], [-3.8, 3.8, 14.08], [-3.8, 7.59, 14.08], [-5.69, 9.49, 15.97], [-1.9, 9.49, 15.97], [-3.8, 3.8, 17.87], [-3.8, 7.59, 17.87], [-5.68, 9.49, 19.78], [-1.92, 9.47, 19.79], [-0.02, 7.57, 22.01], [-3.82, 7.6, 21.45], [-5.68, 9.53, 23.64], [-2.0, 9.41, 23.65], [-3.82, 7.58, 25.03], [-7.59, 7.59, 6.79], [-9.49, 13.28, 8.28], [-9.48, 9.5, 8.28], [-3.8, 11.39, 10.5], [-7.59, 11.39, 9.97], [-9.49, 13.29, 12.18], [-5.69, 13.29, 12.18], [-7.59, 7.59, 14.08], [-7.59, 11.39, 14.08], [-9.49, 13.29, 15.97], [-5.69, 13.29, 15.97], [-7.59, 7.59, 17.87], [-7.59, 11.39, 17.87], [1.9, 1.91, 19.78], [-9.47, 9.51, 19.79], [-7.59, 7.62, 21.99], [-7.58, 11.4, 21.47], [-9.46, 13.31, 23.64], [-9.39, 9.59, 23.7], [-7.56, 11.43, 25.07], [-5.34, 11.21, 49.14], [-7.8, 13.64, 49.13], [-7.5, 11.49, 48.53], [-7.43, 7.6, 48.38], [0.01, 0.16, 48.37], [-7.6, 9.27, 47.53], [-9.7, 11.37, 47.56], [-3.85, 10.33, 46.86], [2.78, 3.73, 46.81], [-7.03, 11.96, 46.58], [-9.48, 9.5, 45.52], [-5.67, 9.56, 45.32], [-9.4, 13.31, 45.33], [-5.39, 11.53, 44.34], [-7.44, 13.57, 44.32], [-0.12, 1.78, 44.04], [1.77, 3.67, 44.05], [-9.34, 11.68, 43.77], [-7.29, 9.63, 43.75], [-11.29, 11.41, 42.76], [-7.57, 7.66, 42.77], [-7.58, 11.39, 42.57], [-8.96, 10.06, 41.55], [0.84, 1.83, 41.21], [-5.76, 8.38, 41.17], [-7.84, 13.22, 40.56], [-5.78, 11.18, 40.58], [1.91, 2.1, 39.71], [-5.52, 9.53, 39.72], [-9.48, 9.54, 39.6], [-9.62, 11.76, 38.94], [-7.22, 9.4, 38.92], [-5.31, 11.3, 37.42], [-7.72, 13.65, 37.4], [-7.58, 11.44, 36.74], [-7.41, 7.63, 36.62], [0.01, 0.2, 36.63], [-7.68, 9.28, 35.76], [-9.73, 11.32, 35.78], [-3.86, 10.27, 35.18], [2.74, 3.72, 35.13], [-7.06, 11.95, 34.79], [-5.69, 13.29, 33.77], [-5.67, 9.56, 33.56], [-9.39, 13.3, 33.58], [-5.39, 11.53, 32.58], [-7.44, 13.57, 32.56], [-0.12, 1.78, 32.28], [1.77, 3.67, 32.3], [-9.33, 11.69, 32.0], [-7.29, 9.64, 32.01], [-11.3, 11.41, 31.01], [-7.57, 7.66, 31.02], [-7.59, 11.39, 30.82], [-8.95, 10.05, 29.78], [0.86, 1.86, 29.49], [-5.73, 8.45, 29.49], [-7.82, 13.27, 28.79], [-5.7, 11.16, 28.79], [1.9, 2.05, 27.96], [-5.54, 9.49, 27.96], [-9.43, 9.55, 27.84], [-9.7, 11.73, 27.26], [-7.25, 9.29, 27.26], [-1.54, 3.62, 49.14], [-4.0, 6.05, 49.13], [-3.7, 3.89, 48.53], [0.16, 3.81, 48.38], [-3.79, 7.75, 48.37], [-0.01, 5.47, 47.53], [-2.11, 7.58, 47.56], [-0.05, 2.74, 46.86], [-4.81, 7.53, 46.81], [-3.23, 4.37, 46.58], [-1.88, 5.7, 45.52], [-1.87, 1.97, 45.32], [-5.6, 5.71, 45.33], [-1.59, 3.94, 44.34], [-3.64, 5.98, 44.32], [-3.92, 9.37, 44.04], [-5.82, 7.46, 44.05], [-1.74, 7.88, 43.77], [0.3, 5.84, 43.75], [-3.7, 7.61, 42.76], [0.02, 3.86, 42.77], [0.01, 7.59, 42.57], [-1.37, 6.26, 41.55], [-2.96, 9.43, 41.21], [1.83, 4.58, 41.17], [-4.04, 5.63, 40.56], [-1.98, 3.59, 40.58], [-5.68, 5.9, 39.71], [-1.72, 1.94, 39.72], [-1.88, 5.74, 39.6], [-2.02, 7.96, 38.94], [0.38, 5.6, 38.92], [-1.52, 3.71, 37.42], [-3.92, 6.06, 37.4], [-3.78, 3.84, 36.74], [0.18, 3.83, 36.62], [-3.78, 7.79, 36.63], [-0.09, 5.48, 35.76], [-2.14, 7.52, 35.78], [-0.07, 2.68, 35.18], [-4.85, 7.52, 35.13], [-3.27, 4.36, 34.79], [-1.89, 5.69, 33.77], [-1.87, 1.96, 33.56], [-5.59, 5.71, 33.58], [-1.59, 3.94, 32.58], [-3.64, 5.98, 32.56], [-3.92, 9.37, 32.28], [-5.82, 7.46, 32.3], [-1.73, 7.89, 32.01], [0.3, 5.85, 32.01], [-3.69, 7.62, 31.0], [0.02, 3.88, 31.01], [-3.78, 3.81, 30.82], [-1.34, 6.27, 29.78], [-2.9, 9.44, 29.54], [1.84, 4.69, 29.53], [-4.0, 5.74, 28.79], [-1.84, 3.6, 28.79], [-5.68, 5.88, 27.99], [-1.71, 1.92, 27.99], [-1.8, 5.79, 27.83], [-2.03, 7.97, 27.27], [0.37, 5.58, 27.27]], "largest_force_eV_per_A": 0.05}, "notes_on_the_results": {"warnings": ["TlCl's bare levels, and so the dipole, are those of its partly filled plane, and may be far from a real surface's. So may the line-up, where the crystals hardly bond.", "The comparison with measurements had no search of the whole zone, and took every spin–orbit shift from r²SCAN, so it doesn't test how the edges of TlCl and Bi₂TeO₅ are found here."]}, "run_times": ["structure search with the learned potential PET-MAD and D3 (188 atoms): 674 s on 16 vCPUs (AMD EPYC).", "r²SCAN+rVV10 potentials and edges of a bulk crystal in our DFT code, 2 runs (2 to 32 atoms): 4 to 11 s each on 16 vCPUs (AMD EPYC).", "HSE06 band edges of a bulk crystal in our DFT code (2 atoms): 4 s on 16 vCPUs (AMD EPYC).", "HSE06 band edges of a bulk crystal in our DFT code (32 atoms): 25 s on 60 vCPUs (AMD EPYC).", "r²SCAN+rVV10 relaxation of a slab in our DFT code, 3 runs (60 to 188 atoms): 61 to 1,087 s each on 16 vCPUs (Intel Xeon).", "r²SCAN+rVV10 single point of a slab in our DFT code, 3 runs (60 to 188 atoms): 56 to 426 s each on 16 vCPUs (Intel Xeon).", "HSE06 band edges of TlCl, at listed points and over the zone, in our DFT code (2 atoms): 6 s on 16 vCPUs (AMD EPYC).", "HSE06 band edges of TlCl over the zone, without and with spin–orbit coupling, each started from r²SCAN, in our DFT code (2 atoms): 19 s on 16 vCPUs (Intel Xeon).", "HSE06 band edges of Bi₂TeO₅, at listed points and over the zone, in our DFT code (32 atoms): 48 s on 16 vCPUs (AMD EPYC).", "HSE06 band edges of Bi₂TeO₅ over the zone, without and with spin–orbit coupling, each started from r²SCAN, in our DFT code (32 atoms): 1,214 s on 16 vCPUs (Intel Xeon)."]}